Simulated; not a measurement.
{"property": "how strain changes a point defect's energies", "host": "monoclinic ZrO2", "formula": "ZrO2", "defect": "Si on a site of Zr paired with Ta on a site of Zr", "symbol": "Si_Zr–Ta_Zr", "method": "Plane-wave PAW DFT, in a supercell of 144 sites with one k-point away from Γ, Gaussian smearing of 0.01 eV and no symmetry, at 0 K and without vibrations, dispersion or spin–orbit coupling. Each charge starts from its own lowest site, structure and spin, which a search of many sites, rebonded shapes and random moves had found in r²SCAN and HSE06, without strain and with an older build. HSE06 relaxed the atoms to 0.005 eV/Å without strain, and to 0.01 at each strain of the series. DD-r²SCAN and r²SCAN each moved the atoms again, without strain. Each method has its own lattice and elastic constants, and its cutoff's middle is 510 eV in HSE06, 570 eV in DD-r²SCAN and 570 eV in r²SCAN. DD-r²SCAN is a dielectric-dependent global hybrid on r²SCAN, whose 20.6% of exact exchange is the inverse of r²SCAN's optical permittivity. Each relaxed cell was searched for lower electronic states. A strained one starts from the unstrained structure and magnetic order, so another form may come lower under strain. Dipoles come from the stress less the perfect supercell's, averaged over the defect's own symmetry. Charged formation energies have Kumagai and Oba's correction, with r²SCAN's static permittivity and its slope in the strain. Their dipoles take the band edge's own slope, in place of the program's estimated offset.", "known_error": "Against measurements, and as a share of their mean size, HSE06 missed the volumes of 12 dopants in Si, Ge, GaAs and diamond by 20% on average, the pressure shifts of 16 levels in Si, Ge, GaAs and InP by 19%, and the traceless dipoles of 6 defects in Si and diamond by 26%, with every clear sign right. Most of those levels' shifts are largely the band's own. No other host was checked, and so no oxide or nitride.", "definitions": "Strain and stress are positive in tension. The conventional cell's a lies along x and its b in the plane of x and y, and tensors are listed as xx, yy, zz, yz, xz and xy. The elastic dipole is minus the formation energy's slope in the strain, with the atoms' chemical potentials fixed. The relaxation volume is that energy's slope in the pressure, where 1 Å³ is 6.24 meV/GPa. It's the crystal's change of volume at a fixed number of sites. An atom's listed neighbours are only its nearest, and may leave out bonds that are over about a tenth longer. A charged defect's values depend on where its electrons go, and have the Fermi level tied to the valence band's top unless they name the conduction band. Where a strain splits either edge, dipoles and slopes take its mean, while the series takes the highest valence state and the lowest conduction one. Under biaxial strain the crystal is a film on the named plane with a free face, and under uniaxial stress a bar along the named direction with free sides, both by linear elasticity. The values hold only for the printed form and its copies under the host's symmetry. Any form on an unlike site or along an unlike bond wasn't strained, though it can lie close in energy and have slopes of the other sign.", "notes": ["By the search it can also take the charge -2 and +2, at which it wasn't strained."], "host_crystal": {"space_group": "P2_1/c", "a_b_c_Å": {"HSE06": [5.15, 5.197, 5.323], "DD-r²SCAN": [5.135, 5.199, 5.305], "r²SCAN": [5.153, 5.225, 5.33]}, "β_in_HSE06_degrees": 99.6, "volume_per_atom_Å3": {"HSE06": 11.71, "DD-r²SCAN": 11.65, "r²SCAN": 11.8}, "bulk_modulus_GPa": {"HSE06": 203, "DD-r²SCAN": 185, "r²SCAN": 176}, "elastic_constants_in_HSE06_GPa": {"C11": 344, "C12": 177, "C13": 107, "C15": 45, "C22": 393, "C23": 170, "C25": -6, "C33": 293, "C35": 1, "C44": 87, "C46": -10, "C55": 92, "C66": 130}, "band_gap_eV": {"HSE06": 5.3, "DD-r²SCAN": 6.02, "r²SCAN": 4.15}, "gap_under_pressure_meV_per_GPa": {"HSE06": -3.6, "DD-r²SCAN": 1.9, "r²SCAN": 0.8}, "dipole_to_add_per_unit_charge_for_the_conduction_band_in_HSE06_eV": [0.1, 3.7, -3.5, 0.0, -2.1, 0.0]}, "states": [{"charge": 1, "net_spin_μB": 0, "structure_in_HSE06": {"point_group_within_0.1_Å": "1", "in_words": "One Si has 4 O at 1.64 to 1.71 Å, and lies 0.54 Å from a site of Zr, which in the perfect crystal has 7 neighbours at a mean 2.15 Å. One Ta has 7 O at 1.94 to 2.23 Å, and lies on a site of Zr, which in the perfect crystal has 7 neighbours at a mean 2.15 Å. The host's other largest moves are O by 0.65 Å, O by 0.44 Å, O by 0.42 Å and O by 0.33 Å.", "nearest_atoms_Å": ["Ta 1.38 1.33 0.18", "Si -1.39 -1.33 -0.18", "O -2.64 -2.35 -0.49", "O -1.98 0.02 0.56", "O -0.35 -2.23 0.79", "O -1.42 -0.74 -1.78", "O 0.97 0.05 -1.22", "O 2.55 2.77 -0.54", "O 3.05 0.29 0.47", "O 0.50 0.10 1.56", "O -0.12 2.47 1.10", "O 2.21 2.11 2.00", "O 0.25 2.41 -1.42"]}, "Bader_charges_and_volumes_in_HSE06": "Si +3.28 e and 3.2 Å³; Ta +3.11 e and 8.9 Å³; the perfect host's O -1.36 e and 12.7 Å³; the perfect host's Zr +2.73 e and 9.8 Å³", "elastic_dipole_eV": {"HSE06": [-9.3, -11.9, -4.3, 5.3, -2.4, 8.6], "DD-r²SCAN": [-9.9, -13.3, -4.8, 5.7, -2.7, 8.7], "r²SCAN": [-9.0, -12.2, -4.2, 5.4, -2.6, 8.4]}, "relaxation_volume_Å3": {"HSE06": -5.4, "DD-r²SCAN": -5.4, "r²SCAN": -5.2}, "relaxation_volume_with_the_Fermi_level_at_the_conduction_band_Å3": {"HSE06": -5.9, "DD-r²SCAN": -5.1, "r²SCAN": -5.1}, "slopes_of_the_formation_energy": {"meV_per_%_of_biaxial_strain": {"(0 0 1)": {"HSE06": 161, "DD-r²SCAN": 173, "r²SCAN": 159}}, "meV_per_%_of_strain_under_uniaxial_stress": {"[1 0 0]": {"HSE06": 27, "DD-r²SCAN": 24, "r²SCAN": 21}}}}, {"charge": -1, "net_spin_μB": 0, "structure_in_HSE06": {"point_group_within_0.1_Å": "1", "in_words": "One Ta has 7 O at 1.97 to 2.23 Å, and lies on a site of Zr, which in the perfect crystal has 7 neighbours at a mean 2.15 Å. One Si has 3 O at 1.75 to 1.80 Å, and lies 0.52 Å from a site of Zr, which in the perfect crystal has 7 neighbours at a mean 2.15 Å. The host's other largest moves are O by 0.37 Å.", "nearest_atoms_Å": ["Si -1.57 -0.28 1.04", "Ta 1.58 0.28 -1.03", "O -2.34 -1.60 1.89", "O -2.95 0.81 0.88", "O -1.91 -0.89 -0.63", "O 0.25 1.47 -0.21", "O 2.80 1.69 -1.79", "O 3.32 -0.75 -0.81", "O 0.77 -1.30 -0.05", "O 2.37 0.92 0.77", "O 0.98 -1.11 -2.50", "O 0.50 1.31 -2.69"]}, "Bader_charges_and_volumes_in_HSE06": "Ta +3.09 e and 9.0 Å³; Si +1.90 e and 10.9 Å³", "elastic_dipole_eV": {"HSE06": [7.4, -6.5, 3.2, 0.2, -0.9, 0.1], "DD-r²SCAN": [9.0, -7.3, 5.9, 0.2, -1.2, 0.1], "r²SCAN": [7.4, -8.0, 4.8, 0.0, -1.2, 0.0]}, "relaxation_volume_Å3": {"HSE06": 3.0, "DD-r²SCAN": 6.5, "r²SCAN": 5.5}, "relaxation_volume_with_the_Fermi_level_at_the_conduction_band_Å3": {"HSE06": 3.6, "DD-r²SCAN": 6.2, "r²SCAN": 5.4}, "slopes_of_the_formation_energy": {"meV_per_%_of_biaxial_strain": {"(0 0 1)": {"HSE06": 19, "DD-r²SCAN": 39, "r²SCAN": 50}}, "meV_per_%_of_strain_under_uniaxial_stress": {"[1 0 0]": {"HSE06": -100, "DD-r²SCAN": -127, "r²SCAN": -113}}}}], "levels": [{"transition": "(+1/-1)", "notes": ["These charges' lowest forms are different centres, on unlike sites, along unlike axes or with their parts exchanged. So this level and its shifts hold only if the defect can move from one to the other."], "above_the_valence_band_eV": {"HSE06": 4.76, "DD-r²SCAN": 5.28, "r²SCAN": 3.99}, "growth_of_its_distance_from_the_valence_band_meV_per_GPa": {"HSE06": 26, "DD-r²SCAN": 37, "r²SCAN": 33}, "growth_of_its_distance_from_the_conduction_band_meV_per_GPa": {"HSE06": -30, "DD-r²SCAN": -35, "r²SCAN": -33}}], "agreement_of_the_methods": "Each of the defect's volumes and slopes has 3 methods. Of the 10 that aren't close to zero, they agree on every sign, and their range is a median 22% of the largest size. They agree on the order of the charges' volumes.", "series_in_HSE06": {"hydrostatic_pressure": {"volume_change_%": [-1.5, 0.0, 1.5], "pressure_GPa": [2.91, 0.0, -3.05], "band_gap_eV": [5.294, 5.296, 5.311], "charge_+1": {"change_in_formation_energy_meV": [-102, 0, 86], "the_same_at_the_conduction_band_meV": [-105, 0, 101], "mean_distance_from_Si_to_its_4_nearest_O_Å": [1.67, 1.67, 1.671], "mean_distance_from_Ta_to_its_6_nearest_O_Å": [2.028, 2.034, 2.04]}, "charge_-1": {"change_in_formation_energy_meV": [71, 0, -49], "mean_distance_from_Ta_to_its_6_nearest_O_Å": [2.03, 2.035, 2.04], "mean_distance_from_Si_to_its_3_nearest_O_Å": [1.769, 1.771, 1.774]}, "(+1/-1)_between_different_centres_above_the_valence_band_eV": [4.842, 4.755, 4.688]}, "biaxial_strain_on_(0 0 1)": {"strain_%": [-2.0, -1.0, 0.0, 1.0, 2.0], "stress_GPa": [-8.19, -4.09, 0.0, 3.97, 7.74], "volume_change_per_unit_strain": 1.05, "band_gap_eV": [5.553, 5.396, 5.296, 5.226, 5.17], "rise_of_the_valence_top_beyond_its_mean_slope_meV": [-42, -12, 0, -10, -36], "charge_+1": {"change_in_formation_energy_meV": [-452, -197, 0, 122, 167], "the_same_at_the_conduction_band_meV": [-195, -97, 0, 52, 40], "mean_distance_from_Si_to_its_4_nearest_O_Å": [1.674, 1.671, 1.67, 1.669, 1.667], "mean_distance_from_Ta_to_its_6_nearest_O_Å": [2.023, 2.029, 2.034, 2.039, 2.044]}, "charge_-1": {"change_in_formation_energy_meV": [-142, -41, 0, 2, -31], "mean_distance_from_Ta_to_its_6_nearest_O_Å": [2.02, 2.027, 2.035, 2.043, 2.051], "mean_distance_from_Si_to_its_3_nearest_O_Å": [1.746, 1.761, 1.771, 1.777, 1.781]}, "(+1/-1)_between_different_centres_above_the_valence_band_eV": [4.91, 4.833, 4.755, 4.695, 4.656]}, "uniaxial_stress_along_[1 0 0]": {"strain_%": [-1.0, 0.0, 1.0], "stress_GPa": [-2.3, 0.0, 2.43], "volume_change_per_unit_strain": 0.47, "band_gap_eV": [5.296, 5.296, 5.285], "charge_+1": {"change_in_formation_energy_meV": [-27, 0, 21], "the_same_at_the_conduction_band_meV": [-27, 0, 10], "mean_distance_from_Si_to_its_4_nearest_O_Å": [1.671, 1.67, 1.669], "mean_distance_from_Ta_to_its_6_nearest_O_Å": [2.032, 2.034, 2.036]}, "charge_-1": {"change_in_formation_energy_meV": [100, 0, -99], "mean_distance_from_Ta_to_its_6_nearest_O_Å": [2.034, 2.035, 2.036], "mean_distance_from_Si_to_its_3_nearest_O_Å": [1.773, 1.771, 1.769]}, "(+1/-1)_between_different_centres_above_the_valence_band_eV": [4.819, 4.755, 4.695]}}, "run_times": ["HSE06 relaxation and search for lower states of the perfect supercell, in the DFT code (144 atoms): 37 s on one H200.", "HSE06 relaxation and search for lower states, in the DFT code, 2 runs (144 atoms): 37 to 50 s each on one H100.", "HSE06 relaxations and searches for lower states under strain of the perfect supercell, in the DFT code, 2 runs (144 atoms): 54 to 107 s each on one H100.", "HSE06 relaxations and searches for lower states under strain of the perfect supercell, in the DFT code (144 atoms): 51 s on one H200.", "HSE06 relaxations and searches for lower states under strain, in the DFT code, 2 runs (144 atoms): 225 to 241 s each on one H100.", "DD-r²SCAN relaxation and search for lower states of the perfect supercell, in the DFT code (144 atoms): 49 s on one H200.", "DD-r²SCAN relaxation and search for lower states, in the DFT code, 2 runs (144 atoms): 59 to 63 s each on one H100.", "r²SCAN relaxation and search for lower states of the perfect supercell, in the DFT code (144 atoms): 147 s on 8 vCPUs (AMD EPYC).", "r²SCAN relaxation and search for lower states, in the DFT code, 2 runs (144 atoms): 345 to 606 s each on 8 vCPUs (AMD EPYC 9755)."]}